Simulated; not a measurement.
{"material": "Pm-3m CuAu₃(100) on F-43m BN(100)", "family": "metals on semiconductors and insulators", "design": {"substrate": "BN F-43m", "film": "CuAu3", "fit": 1}, "method": "One abrupt interface between two stoichiometric slabs in vacuum, at 0 K, with the film strained to the substrate. Indices are on the axes of each space group's standard setting. Each crystal was relaxed beforehand in r²SCAN+rVV10 in VASP. The learned potential PET-MAD ranked its faces and endings, and with D3 chose the arrangement, and but for magnetic metals and some other magnets set the film's thinning and inner displacements and each slab's far face, which DFT holds as they are. r²SCAN+rVV10 in our DFT code (PAW, 480 eV, dipole correction) relaxed up to 6 Å on each side of the interface, and the same atoms of each slab alone, for up to three pairs of endings. The values are those of the pair with the highest work of separation less the cost of its two cuts, which is the potential's less what the bare slabs gain in DFT. Band edges are those of the unstrained bulk crystals in HSE06, plus any spin–orbit shift from r²SCAN in VASP, lined up by the atoms' potentials in each slab's middle, and followed to the interface along any field there.", "check_against_measurements": {"summary": "The barriers were compared with published measurements on 249 pairs, whatever face was measured and with a pair's two barriers related by its measured gap, and were 0.45 eV off for electrons and 0.53 for holes (root mean square), with the largest misses on wide gaps. Their differences between two substrates under one metal beat predicting none, though for electrons only narrowly without the gaps of over 5 eV, but those between two metals on one substrate didn't: they were 0.44 eV off against 0.38, though 70% of those measured at 0.2 eV or more had the right sign. The works were compared with those of 62 pairs, mostly from liquid drops on ceramics or glass and then raised by 28% (the median by which the solid metals' calculated surface energies exceed their liquids' measured surface tensions), and were 0.76 J/m² too high on average, most of all on nitrides, SiC and diamond, and their differences were worse than predicting none (1.04 against 0.54 J/m²). The dipole is unchecked. Where two metals' barriers were calculated to differ by 0.65 eV or more, the measured difference was typically a third of that, so a ranking of metals is the calculation's, and may not hold in real contacts. The 25 electron barriers that were calculated at 0.6 eV or less, with 1.5 eV or more for holes, were 0.5 eV too low on average. About a fifth of the library was added after this comparison: most of its magnets, ordered alloys and semimetals, every crystal of over 24 atoms, and those with Pr, Nd or a noble gas. Eleven electron barriers with those metals, seven of them Cr's, were then 0.77 eV off, or 0.43 without Cr on BN, which was 2.2 eV too low. Three more were stopped unfinished.", "properties": {"electron barrier": {"bar": "missed, with an error in a change of substrate of 0.63 eV, against a bar of 0.40 and 1.31 for predicting no change", "least_change_taken_as_resolved": "0.65 eV"}, "hole barrier": {"bar": "missed, with an error in a change of substrate of 0.80 eV, against a bar of 0.40 and 1.71 for predicting no change", "least_change_taken_as_resolved": "0.8 eV"}}, "failed": {"a barrier's change between two metals on one substrate": "an error of 0.44 eV, against a bar of 0.40 and 0.38 for predicting no change", "work of separation": "an error in a change of 1.04 J/m², against a bar of 0.45 and 0.54 for predicting no change"}}, "known_limit": "Against measurements of liquid metals on crystals with a gap, this method's works of separation did worse than predicting no change. They are those of ideal, clean faces, and can be many times the measured ones, above all on diamond, SiC and nitrides. Our DFT code often warns that a k-mesh, which is shifted off Γ, lacks the crystal's symmetry. For 107 bulk crystals with that warning, the HSE06 gaps were within 0.1 eV of VASP's. Its effect on the slabs is untested.", "warnings": ["Nothing tests how far the two crystals would react in time, or whether this interface could be grown. Other faces, endings or oxygen contents can give very different values."], "caution": "Some of these results are doubtful; see the notes after them.", "substrate": {"formula": "BN", "space_group": "F-43m", "lattice_lengths_A": [3.611, 3.611, 3.611], "face": "(100)", "cells_in_the_ending": 2, "outer_planes_before_relaxing": "B, N₂ at 0.9 Å, B₂ at 1.8 Å, N₂ at 2.7 Å", "on_the_relaxed_bare_face": "each element's outermost atom lies at a depth of 0.0 Å for B and 0.4 Å for N", "hse06_gap_eV": 5.79, "r2scan_rvv10_gap_without_spin_orbit_coupling_eV": 4.96, "spin_orbit_coupling_included": false, "bare_ionisation_energy_eV": 6.29, "bare_electron_affinity_eV": 0.5}, "film": {"formula": "CuAu3", "space_group": "Pm-3m", "lattice_lengths_A": [3.999, 3.999, 3.999], "face": "(100)", "cells_in_the_ending": 1, "outer_planes_before_relaxing": "CuAu, Au₂ at 2.0 Å", "on_the_relaxed_bare_face": "each element's outermost atom lies at a depth of 0.0 Å for Au and 0.2 Å for Cu", "note": "The lattice lengths are the unstrained crystal's, and the bare levels the strained film's.", "bare_work_function_eV": 5.04}, "fit": "4 cells of CuAu₃(100) on 10 of BN(100), with [001] along [02-1], in 65.2 Å² and 208 atoms; the film is strained by +0.9% and +0.9% in the plane and −1.3% along its normal", "values": {"electron_barrier_eV": 3.89, "hole_barrier_eV": 1.9, "work_of_separation_J_per_m2": 1.97, "shortest_distance_across_A": 1.94, "interface_dipole_eV": 0.65}, "standard_errors": {"work_of_separation_J_per_m2": 0.01, "electron_barrier_eV": 0.74, "hole_barrier_eV": 0.74, "interface_dipole_eV": 1.2, "shortest_distance_across_A": 0.02}, "definitions": {"electron_barrier_eV": "The substrate's conduction edge less the Fermi level.", "hole_barrier_eV": "The Fermi level less the substrate's valence edge.", "work_of_separation_J_per_m2": "The energy to part the interface into two relaxed slabs, with the film still strained.", "shortest_distance_across_A": "The shortest distance between an atom of the substrate and one of the film.", "interface_dipole_eV": "How far joining raises the film's levels against the substrate's, from where a common vacuum level puts them.", "standard_errors": "Rough allowances for tied endings, a field in a slab, charge in r²SCAN's bands or a semimetal's gap on the k-mesh. They aren't statistical, and leave out the method's own error."}, "search": ["the learned potential PET-MAD, with D3's dispersion, relaxed 32 placings of 4 pairs of endings, and has a work of separation of 1.99 J/m² for this one", "BN(100) is made neutral by a partly filled outer plane, and ends, before relaxing and in 2 cells of its face, in B, N₂ at 0.9 Å, B₂ at 1.8 Å, N₂ at 2.7 Å", "CuAu₃ ends, before relaxing and in one cell of its face, in CuAu, Au₂ at 2.0 Å"], "other_endings": ["in the same DFT with BN ending in N, B₂ at 0.9 Å, N₂ at 1.8 Å, B₂ at 2.7 Å, which ranks 0.06 J/m² behind: electron barrier 2.41 eV, hole barrier 3.39 eV, dipole −1.74 eV and work of separation 1.94 J/m², with a bare ionisation energy of 10.17 eV for BN and Cu–N nearest across (its joined cell's furthest atom, of Cu, moved 1.11 Å; less sure, for states deep in a bare slab's gap)", "in the same DFT with CuAu₃ ending in Au₂, CuAu at 2.0 Å, which ranks 0.71 J/m² behind: electron barrier 4.23 eV, hole barrier 1.56 eV, dipole +0.42 eV and work of separation 1.26 J/m², with a bare work function of 5.15 eV for CuAu₃ and Au–B nearest across (its joined cell's furthest atom, of Au, moved 1.06 Å)", "another pair of endings ties with the first, in this ranking or in the potential's alone, so its values could have come first"], "bonding": "shortest distance across 1.94 Å (Cu–N, the film's atom first); contacts within 1.17 times their covalent radii and 0.7 Å of both atoms' shortest: Cu–N 9.2 per nm² at 1.94–2.03 Å, Au–B 6.1 per nm² at 2.07–2.12 Å, Cu–B 1.5 per nm² at 2.08 Å, Au–N 1.5 per nm² at 2.28 Å", "structure": {"cell_A": [[-2.553, 7.659, 0.0], [-7.659, -2.553, 0.0], [0.0, 0.0, 38.4]], "symbols": "B N N B B N N B B N N B B N N B B N N B B N N B B N N B B N N B B N N B B N N B B N N B B N N B B N N B B N N B B N N B B N N B B N N B B N N B B N N B B N N B B N N B B N N B B N N B B N N B B N N B B N N B B N N B B N N B B N N B B N N B B N N B B N N B B N N B B N N B B N N B B N N B B N N B B N N B B N N B B N N B Au Au Cu Au Au Au Cu Au Au Au Cu Au Au Au Cu Au Au Au Cu Au Au Au Cu Au Au Au Cu Au Au Au Cu Au Au Au Cu Au Au Au Cu Au Au Au Cu Au Au Au Cu Au", "substrate_atoms": 160, "positions_from_the_learned_potential_A": [[-5.11, 0.0, 6.61], [-5.11, 3.84, 6.99], [-5.11, 1.27, 7.0], [-6.38, 3.83, 7.9], [-6.38, 1.28, 7.9], [-6.37, 2.55, 8.81], [-3.84, 2.55, 8.81], [-5.11, 0.0, 9.72], [-5.11, 2.55, 9.72], [-5.11, 3.83, 10.61], [-5.11, 1.28, 10.61], [-6.38, 3.83, 11.51], [-6.38, 1.28, 11.51], [-6.38, 2.55, 12.41], [-3.83, 2.55, 12.41], [-5.11, 0.0, 13.31], [-5.11, 2.55, 13.31], [-5.11, 3.83, 14.22], [-5.11, 1.28, 14.22], [-3.83, 1.28, 15.12], [-6.38, 1.28, 15.12], [-6.38, 2.55, 16.02], [-3.83, 2.55, 16.02], [-5.11, -0.0, 16.92], [-5.11, 2.56, 16.93], [-5.11, 3.85, 17.83], [-5.11, 1.26, 17.82], [-3.8, 1.27, 18.72], [-6.39, 1.27, 18.73], [-6.33, 2.56, 19.64], [-3.86, 2.55, 19.55], [-5.07, 2.49, 20.24], [-7.66, 2.55, 6.61], [-5.11, -1.27, 6.99], [-7.66, 3.82, 7.0], [-6.38, -1.28, 7.9], [-8.93, 3.83, 7.9], [-8.92, 5.11, 8.81], [-6.4, 5.11, 8.81], [-7.66, 2.55, 9.72], [-7.66, 5.11, 9.72], [-5.11, -1.28, 10.61], [-7.66, 3.83, 10.61], [-6.38, -1.28, 11.51], [-8.94, 3.83, 11.51], [-8.94, 5.11, 12.41], [-6.38, 5.11, 12.41], [-7.66, 2.55, 13.31], [-7.66, 5.11, 13.31], [-5.11, -1.28, 14.22], [-7.66, 3.83, 14.22], [-6.38, 3.83, 15.12], [-8.94, 3.83, 15.12], [-8.94, 5.11, 16.02], [-6.38, 5.11, 16.02], [-7.65, 2.56, 16.91], [-7.65, 5.11, 16.92], [-5.11, -1.27, 17.82], [-7.65, 3.82, 17.82], [-6.37, 3.83, 18.76], [-8.94, 3.81, 18.7], [-8.9, 5.09, 19.55], [-6.44, 5.11, 19.66], [-7.7, 5.02, 20.25], [-0.0, 0.0, 6.61], [-7.66, 1.29, 6.99], [-7.66, -1.28, 7.0], [-1.28, 3.83, 7.9], [-1.28, 1.28, 7.9], [-1.26, 2.55, 8.81], [-6.4, -0.0, 8.81], [-10.21, 5.11, 9.72], [-7.66, 0.0, 9.72], [-7.66, 1.28, 10.61], [-7.66, -1.28, 10.61], [-1.28, 3.83, 11.51], [-1.28, 1.28, 11.51], [-1.28, 2.55, 12.41], [-6.38, 0.0, 12.41], [-7.66, -2.55, 13.31], [-7.66, 0.0, 13.31], [-7.66, 1.28, 14.22], [-7.66, -1.28, 14.22], [-6.38, -1.28, 15.12], [-1.28, 1.28, 15.12], [-1.28, 2.55, 16.02], [-6.38, 0.0, 16.02], [-7.66, -2.55, 16.91], [-7.66, -0.0, 16.92], [-7.65, 1.29, 17.8], [-7.66, -1.29, 17.8], [-6.4, -1.28, 18.73], [-1.29, 1.28, 18.72], [-1.25, 2.55, 19.52], [-6.43, -0.01, 19.63], [-7.71, 0.03, 20.23], [-2.56, 2.55, 6.61], [-2.55, 6.39, 6.99], [-2.55, 3.82, 7.0], [-3.83, 6.38, 7.9], [-3.83, 3.83, 7.9], [-3.82, 5.11, 8.81], [-8.95, 2.55, 8.81], [-2.55, 2.55, 9.72], [-2.55, 5.11, 9.72], [-2.55, 6.38, 10.61], [-2.55, 3.83, 10.61], [-3.83, 6.38, 11.51], [-3.83, 3.83, 11.51], [-3.83, 5.11, 12.41], [-8.94, 2.55, 12.41], [-2.55, 2.55, 13.31], [-2.55, 5.11, 13.31], [-2.55, 6.38, 14.22], [-2.55, 3.83, 14.22], [-1.28, 3.83, 15.12], [-3.83, 3.83, 15.12], [-3.83, 5.11, 16.02], [-8.94, 2.55, 16.02], [-2.56, 2.55, 16.91], [-2.56, 5.11, 16.92], [-2.56, 6.4, 17.8], [-2.56, 3.82, 17.79], [-8.94, 1.28, 18.7], [-3.82, 3.84, 18.73], [-3.76, 5.12, 19.62], [-8.95, 2.54, 19.55], [-2.5, 5.07, 20.24], [-5.11, 5.11, 6.61], [-2.55, 1.29, 6.99], [-5.11, 6.38, 7.0], [-3.83, 1.28, 7.9], [-3.83, -1.28, 7.9], [-3.82, -0.0, 8.81], [-1.29, -0.0, 8.81], [-5.11, 5.11, 9.72], [-2.55, 0.0, 9.72], [-2.55, 1.28, 10.61], [-5.11, 6.38, 10.61], [-3.83, 1.28, 11.51], [-3.83, -1.28, 11.51], [-3.83, 0.0, 12.41], [-1.28, 0.0, 12.41], [-5.11, 5.11, 13.31], [-2.55, 0.0, 13.31], [-2.55, 1.28, 14.22], [-5.11, 6.38, 14.22], [-3.83, 6.38, 15.12], [-3.83, -1.28, 15.12], [-3.83, 0.0, 16.02], [-1.28, 0.0, 16.02], [-5.11, 5.11, 16.93], [-2.55, -0.01, 16.92], [-2.56, 1.28, 17.8], [-5.11, 6.37, 17.84], [-3.81, 6.39, 18.75], [-3.85, -1.28, 18.75], [-3.8, 0.01, 19.64], [-1.32, 0.03, 19.62], [-2.55, -0.13, 20.28], [-3.34, 6.44, 31.79], [-8.44, 2.61, 31.79], [-2.7, 4.53, 29.88], [-9.09, 4.52, 29.84], [-3.34, 6.44, 27.87], [-8.45, 2.61, 27.88], [-2.69, 4.6, 25.94], [-9.05, 4.53, 25.9], [-3.33, 6.49, 23.92], [-8.26, 2.65, 23.98], [-2.59, 4.66, 22.25], [-8.84, 4.45, 21.97], [-2.06, 2.61, 31.79], [-7.17, -1.22, 31.79], [-1.43, 0.7, 29.88], [-7.81, 0.69, 29.84], [-2.07, 2.61, 27.87], [-7.17, -1.22, 27.88], [-1.41, 0.67, 25.93], [-7.69, 0.72, 25.89], [-2.13, 2.61, 24.25], [-7.12, -1.28, 23.95], [-1.13, 0.45, 21.75], [-8.16, 0.46, 22.18], [-7.17, 5.16, 31.79], [-4.62, 3.88, 31.79], [-6.53, 3.25, 29.88], [-5.26, 5.8, 29.84], [-7.17, 5.16, 27.87], [-4.62, 3.89, 27.88], [-6.5, 3.28, 25.93], [-5.28, 5.88, 25.88], [-7.07, 5.26, 23.84], [-4.66, 3.94, 24.03], [-6.86, 2.67, 21.6], [-5.12, 5.8, 21.69], [-5.89, 1.33, 31.79], [-3.34, 0.05, 31.79], [-5.26, -0.58, 29.88], [-3.98, 1.97, 29.84], [-5.89, 1.34, 27.87], [-3.34, 0.06, 27.88], [-5.24, -0.6, 25.82], [-4.11, 1.85, 25.89], [-5.81, 1.24, 23.68], [-3.28, 0.08, 23.59], [-5.15, 0.23, 21.19], [-3.81, 2.38, 21.98]], "relaxed_positions_A": [[-5.11, 0.0, 6.61], [-5.11, 3.84, 6.99], [-5.11, 1.27, 7.0], [-6.38, 3.83, 7.9], [-6.38, 1.28, 7.9], [-6.37, 2.55, 8.81], [-3.84, 2.55, 8.81], [-5.11, 0.0, 9.72], [-5.11, 2.55, 9.72], [-5.11, 3.83, 10.61], [-5.11, 1.28, 10.61], [-6.38, 3.83, 11.51], [-6.38, 1.28, 11.51], [-6.38, 2.55, 12.41], [-3.83, 2.55, 12.41], [-5.11, 0.0, 13.31], [-5.11, 2.55, 13.31], [-5.11, 3.83, 14.22], [-5.11, 1.28, 14.22], [-3.83, 1.28, 15.12], [-6.38, 1.28, 15.12], [-6.38, 2.55, 16.02], [-3.83, 2.55, 16.02], [-5.11, -0.0, 16.92], [-5.11, 2.55, 16.93], [-5.12, 3.85, 17.84], [-5.11, 1.26, 17.83], [-3.81, 1.28, 18.72], [-6.38, 1.28, 18.74], [-6.34, 2.55, 19.69], [-3.88, 2.56, 19.54], [-5.05, 2.55, 20.28], [-7.66, 2.55, 6.61], [-5.11, -1.27, 6.99], [-7.66, 3.82, 7.0], [-6.38, -1.28, 7.9], [-8.93, 3.83, 7.9], [-8.92, 5.11, 8.81], [-6.4, 5.11, 8.81], [-7.66, 2.55, 9.72], [-7.66, 5.11, 9.72], [-5.11, -1.28, 10.61], [-7.66, 3.83, 10.61], [-6.38, -1.28, 11.51], [-8.94, 3.83, 11.51], [-8.94, 5.11, 12.41], [-6.38, 5.11, 12.41], [-7.66, 2.55, 13.31], [-7.66, 5.11, 13.31], [-5.11, -1.28, 14.22], [-7.66, 3.83, 14.22], [-6.38, 3.83, 15.12], [-8.94, 3.83, 15.12], [-8.94, 5.11, 16.02], [-6.38, 5.11, 16.02], [-7.65, 2.55, 16.92], [-7.66, 5.11, 16.93], [-5.11, -1.27, 17.83], [-7.65, 3.82, 17.83], [-6.38, 3.84, 18.77], [-8.94, 3.83, 18.71], [-8.91, 5.11, 19.61], [-6.46, 5.11, 19.68], [-7.71, 5.05, 20.38], [-0.0, 0.0, 6.61], [-7.66, 1.29, 6.99], [-7.66, -1.28, 7.0], [-1.28, 3.83, 7.9], [-1.28, 1.28, 7.9], [-1.26, 2.55, 8.81], [-6.4, -0.0, 8.81], [-10.21, 5.11, 9.72], [-7.66, 0.0, 9.72], [-7.66, 1.28, 10.61], [-7.66, -1.28, 10.61], [-1.28, 3.83, 11.51], [-1.28, 1.28, 11.51], [-1.28, 2.55, 12.41], [-6.38, 0.0, 12.41], [-7.66, -2.55, 13.31], [-7.66, 0.0, 13.31], [-7.66, 1.28, 14.22], [-7.66, -1.28, 14.22], [-6.38, -1.28, 15.12], [-1.28, 1.28, 15.12], [-1.28, 2.55, 16.02], [-6.38, 0.0, 16.02], [-7.66, -2.55, 16.92], [-7.65, -0.0, 16.92], [-7.65, 1.29, 17.82], [-7.66, -1.29, 17.81], [-6.39, -1.28, 18.72], [-1.29, 1.31, 18.72], [-1.24, 2.56, 19.59], [-6.44, -0.01, 19.62], [-7.7, 0.02, 20.31], [-2.56, 2.55, 6.61], [-2.55, 6.39, 6.99], [-2.55, 3.82, 7.0], [-3.83, 6.38, 7.9], [-3.83, 3.83, 7.9], [-3.82, 5.11, 8.81], [-8.95, 2.55, 8.81], [-2.55, 2.55, 9.72], [-2.55, 5.11, 9.72], [-2.55, 6.38, 10.61], [-2.55, 3.83, 10.61], [-3.83, 6.38, 11.51], [-3.83, 3.83, 11.51], [-3.83, 5.11, 12.41], [-8.94, 2.55, 12.41], [-2.55, 2.55, 13.31], [-2.55, 5.11, 13.31], [-2.55, 6.38, 14.22], [-2.55, 3.83, 14.22], [-1.28, 3.83, 15.12], [-3.83, 3.83, 15.12], [-3.83, 5.11, 16.02], [-8.94, 2.55, 16.02], [-2.55, 2.55, 16.91], [-2.55, 5.1, 16.92], [-2.55, 6.39, 17.82], [-2.55, 3.82, 17.81], [-8.93, 1.25, 18.71], [-3.82, 3.83, 18.72], [-3.75, 5.11, 19.63], [-8.97, 2.54, 19.57], [-2.5, 5.05, 20.3], [-5.11, 5.11, 6.61], [-2.55, 1.29, 6.99], [-5.11, 6.38, 7.0], [-3.83, 1.28, 7.9], [-3.83, -1.28, 7.9], [-3.82, -0.0, 8.81], [-1.29, -0.0, 8.81], [-5.11, 5.11, 9.72], [-2.55, 0.0, 9.72], [-2.55, 1.28, 10.61], [-5.11, 6.38, 10.61], [-3.83, 1.28, 11.51], [-3.83, -1.28, 11.51], [-3.83, 0.0, 12.41], [-1.28, 0.0, 12.41], [-5.11, 5.11, 13.31], [-2.55, 0.0, 13.31], [-2.55, 1.28, 14.22], [-5.11, 6.38, 14.22], [-3.83, 6.38, 15.12], [-3.83, -1.28, 15.12], [-3.83, 0.0, 16.02], [-1.28, 0.0, 16.02], [-5.11, 5.11, 16.93], [-2.55, -0.0, 16.93], [-2.55, 1.28, 17.81], [-5.11, 6.37, 17.84], [-3.82, 6.38, 18.73], [-3.84, -1.29, 18.76], [-3.78, 0.01, 19.64], [-1.34, 0.01, 19.6], [-2.55, -0.02, 20.34], [-2.83, 6.65, 31.87], [-7.93, 2.82, 31.87], [-2.19, 4.74, 29.97], [-8.57, 4.73, 29.92], [-2.83, 6.65, 27.96], [-7.93, 2.82, 27.96], [-2.25, 4.58, 26.05], [-8.3, 3.92, 25.41], [-2.98, 6.79, 23.88], [-6.64, 2.75, 23.44], [-2.2, 4.74, 22.34], [-8.25, 4.79, 22.41], [-1.55, 2.82, 31.87], [-6.65, -1.01, 31.87], [-0.91, 0.91, 29.97], [-7.3, 0.9, 29.92], [-1.55, 2.82, 27.96], [-6.66, -1.01, 27.96], [-1.09, 0.94, 26.09], [-7.34, 1.18, 25.77], [-1.74, 2.57, 24.02], [-6.64, -1.26, 24.78], [-0.09, 0.1, 21.09], [-7.34, 0.13, 22.36], [-6.66, 5.37, 31.87], [-4.1, 4.1, 31.87], [-6.02, 3.46, 29.97], [-4.74, 6.01, 29.92], [-6.66, 5.38, 27.96], [-4.1, 4.1, 27.96], [-5.86, 3.49, 26.05], [-4.67, 6.13, 26.03], [-6.32, 5.8, 23.94], [-4.06, 4.2, 24.23], [-7.77, 2.49, 21.12], [-4.84, 5.22, 21.63], [-5.38, 1.54, 31.87], [-2.82, 0.27, 31.87], [-4.74, -0.37, 29.97], [-3.47, 2.18, 29.92], [-5.38, 1.55, 27.96], [-2.83, 0.27, 27.96], [-4.65, -0.43, 26.16], [-3.58, 2.05, 25.93], [-4.88, 0.64, 23.82], [-2.42, 0.31, 22.41], [-5.1, 0.1, 21.13], [-4.06, 2.55, 22.1]], "largest_force_eV_per_A": 0.075}, "notes_on_the_results": {"warnings": ["BN's bare levels, and so the dipole, are those of its partly filled plane, and may be far from a real surface's. So may the line-up, where the crystals hardly bond.", "The joined cell has rearranged, moving an atom of Cu in CuAu₃ by 2.2 Å, and another search could end elsewhere.", "The crystals have begun to react or mix, and the values include that. These atoms have lost at least half of their shortest bonds to their own crystal, and are bonded to the other: 1 Cu of CuAu₃ (from Au to N).", "In the joined cell, through much of the slab of CuAu₃, some distances between neighbours have changed by about 0.7 Å beyond any strain, so it may no longer have the structure that is named."]}, "run_times": ["structure search with the learned potential PET-MAD and D3 (208 atoms): 762 s on 16 vCPUs (Intel Xeon).", "r²SCAN+rVV10 potentials and edges of a bulk crystal in our DFT code (2 atoms): 5 s on 16 vCPUs (AMD EPYC).", "HSE06 band edges of a bulk crystal in our DFT code (2 atoms): 6 s on 16 vCPUs (AMD EPYC).", "r²SCAN+rVV10 relaxation of a slab in our DFT code, 10 runs (48 to 208 atoms): 21 to 1,580 s each on 16 vCPUs (AMD EPYC).", "r²SCAN+rVV10 single point of a slab in our DFT code, 7 runs (48 to 208 atoms): 22 to 274 s each on 16 vCPUs (AMD EPYC)."]}